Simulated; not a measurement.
{"formula": "Hf2In", "space_group": "P6_3/mmc", "property": "plasma frequency and Fermi velocity", "method": {"name": "r²SCAN", "program": "The DFT code and BoltzTraP2 26.3.1", "known_error": "In our tests on 28 metals, its plasma frequencies missed the measured ones by 13% in the median and were mostly too high, most of all in the magnets Fe and FeSn, at 1.7 and 2.6 times the measured."}, "notes": ["BoltzTraP2 interpolated the bands from 840 irreducible k-points. The sums over the Fermi surface are at 300 K, without spin–orbit coupling. The plasma frequency is Drude's, unscreened. All electrons are taken to have one mean free path λ, which isn't calculated. Correlations that make electrons heavier are left out."], "structure": {"cell": {"a": 4.99, "c": 5.999}, "sites": [["Hf", "2a", 0, 0, 0], ["Hf", "2c", "1/3", "2/3", 0.25], ["In", "2d", "1/3", "2/3", 0.75]], "relaxed_in": "r²SCAN", "starting_structure": "a guess, made by putting other elements into a known structure and scaling its cell"}, "values": {"plasma_frequency_eV": 3.93, "rms_fermi_velocity_1e5_m_per_s": 3.58, "resistivity_times_mean_free_path_1e-16_ohm_m2": 12.1, "lowest_plasma_frequency_eV": 3.01, "highest_plasma_frequency_eV": 5.3, "resistivity_times_mean_free_path_along_best_axis_1e-16_ohm_m2": 7.15, "resistivity_times_mean_free_path_along_worst_axis_1e-16_ohm_m2": 18.6}, "ground_state": {"method": "r²SCAN", "program": "dft", "energy_above_hull_meV_per_atom": 45, "magnetic_order": "none"}, "notes_on_the_results": {"notes": ["The plasma frequency is 3.01 eV in the ab plane and 5.30 along c, with a root mean square of 3.93. On their own k-mesh, these sums have 0.99 states per eV and atom at the Fermi level.", "The resistivity times λ is 18.6 × 10⁻¹⁶ Ω m² in the ab plane and 7.15 along c, with a harmonic mean of 12.1.", "The remaining notes are on the crystal's structure and ground state.", "The crystal lies 45 meV per atom above another structure of this formula, one built by analogy with a form of Hf₂Tl, in space group I4/mmm."]}, "run_times": {"this_property": ["r²SCAN single point with band energies, 2 runs (6 atoms, 448 k-points): 13 s (bands at 70 k-points) and 24 s (bands at 126 k-points) on 4 vCPUs (Intel Xeon).", "r²SCAN single point with band energies, 5 runs (6 atoms, 448 k-points): from 11 s (bands at 360 k-points) to 16 s (bands at 320 k-points) on 16 vCPUs (Intel Xeon), summing to 69 s.", "BoltzTraP2, band interpolation and Boltzmann transport, 4 runs (6 atoms, 5 bands): from 4 s (126 irreducible k-points) to 7 s (840 irreducible k-points) on 4 vCPUs (Intel Xeon), summing to 20 s.", "Together these used 22 vCPU-minutes."]}}